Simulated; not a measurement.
{"material": "P6₃mc GaN(11-20) on Cm InGa₃N₄(010) [wurtzite (11-20)]", "family": "junctions of semiconductors and insulators", "design": {"substrate": "InGa3N4", "film": "GaN", "fit": 1}, "method": "One abrupt interface between two stoichiometric slabs in vacuum, at 0 K, with the film strained to the substrate. Indices are on the axes of each space group's standard setting. Each crystal was relaxed beforehand in r²SCAN+rVV10 in VASP. The learned potential PET-MAD ranked its faces and endings, and with D3 chose the arrangement, and but for magnetic metals and some other magnets set the film's thinning and inner displacements and each slab's far face, which DFT holds as they are. r²SCAN+rVV10 in our DFT code (PAW, 480 eV, dipole correction) relaxed up to 6 Å on each side of the interface, and the same atoms of each slab alone, for up to three pairs of endings. The values are those of the pair with the highest work of separation less the cost of its two cuts, which is the potential's less what the bare slabs gain in DFT. Band edges are those of the unstrained bulk crystals in HSE06, plus any spin–orbit shift from r²SCAN in VASP, lined up by the atoms' potentials in each slab's middle, and followed to the interface along any field there.", "check_against_measurements": {"summary": "The valence offsets were compared with published measurements on 103 pairs, whatever face was measured, and the conduction offsets on 40, many of them derived from measured gaps. They were 0.91 and 0.93 eV off (root mean square). Half of the valence offsets were within 0.38 eV, but 19 missed by over 1 eV, and the worst by 3.9 eV. Sorted afterwards, those with a face that is said to be made neutral by a partly filled plane, or with a warning of a field, did no better than predicting no change, and those with a gap of over 6 eV were about 1.2 eV off. The work and the dipole are unchecked. About a fifth of the library was added after this comparison: most of its magnets, ordered alloys and semimetals, every crystal of over 24 atoms, and those with Pr, Nd or a noble gas.", "properties": {"valence offset": {"bar": "missed, with a mean error in a change of 0.92 eV, against a bar of 0.35 and 1.76 for predicting no change", "least_change_taken_as_resolved": "0.95 eV"}, "conduction offset": {"bar": "missed, with a mean error in a change of 0.70 eV, against a bar of 0.35 and 1.42 for predicting no change", "least_change_taken_as_resolved": "0.95 eV"}}}, "known_limit": "Our DFT code often warns that a k-mesh, which is shifted off Γ, lacks the crystal's symmetry. For 107 bulk crystals with that warning, the HSE06 gaps were within 0.1 eV of VASP's. Its effect on the slabs is untested.", "warnings": ["InGa₃N₄ is a small ordered cell, which stands for a crystal whose mixed atoms are usually disordered. Its gap and band edges may differ from a random one's by a few tenths of an eV.", "Nothing tests how far the two crystals would react in time, or whether this interface could be grown. Other faces, endings or oxygen contents can give very different values."], "substrate": {"formula": "InGa3N4", "space_group": "Cm", "lattice_lengths_A": [12.058, 3.263, 5.677], "face": "(010)", "cells_in_the_ending": 1, "outer_planes_before_relaxing": "InGa₃N₄, InGa₃N₄ at 1.6 Å", "on_the_relaxed_bare_face": "each element's outermost atom lies at a depth of 0.0 Å for N, 0.1 Å for In and 0.4 Å for Ga", "hse06_gap_eV": 2.19, "r2scan_rvv10_gap_without_spin_orbit_coupling_eV": 1.36, "spin_orbit_coupling_included": true, "bare_ionisation_energy_eV": 6.17, "bare_electron_affinity_eV": 3.99}, "film": {"formula": "GaN", "space_group": "P6_3mc", "lattice_lengths_A": [3.182, 3.182, 5.183], "face": "(11-20)", "cells_in_the_ending": 1, "outer_planes_before_relaxing": "Ga₂N₂, Ga₂N₂ at 1.6 Å", "on_the_relaxed_bare_face": "each element's outermost atom lies at a depth of 0.0 Å for N and 0.2 Å for Ga", "note": "The lattice lengths are the unstrained crystal's, and the bare levels the strained film's.", "hse06_gap_eV": 3.2, "r2scan_rvv10_gap_without_spin_orbit_coupling_eV": 2.32, "spin_orbit_coupling_included": true, "bare_ionisation_energy_eV": 6.69, "bare_electron_affinity_eV": 3.49}, "fit": "2 cells of GaN(11-20) on 1 of InGa₃N₄(010), with [1-100] along [001], in 60.5 Å² and 208 atoms; the film is strained by +3.2% and +2.7% in the plane and −1.5% along its normal", "values": {"valence_offset_eV": -0.31, "conduction_offset_eV": 0.71, "work_of_separation_J_per_m2": 3.92, "shortest_distance_across_A": 1.93, "interface_dipole_eV": 0.21, "alignment": "straddling (type I), with the lower conduction edge in InGa₃N₄ and the higher valence edge in InGa₃N₄"}, "standard_errors": {}, "definitions": {"valence_offset_eV": "The film's valence edge less the substrate's.", "conduction_offset_eV": "The film's conduction edge less the substrate's.", "work_of_separation_J_per_m2": "The energy to part the interface into two relaxed slabs, with the film still strained.", "shortest_distance_across_A": "The shortest distance between an atom of the substrate and one of the film.", "interface_dipole_eV": "How far joining raises the film's levels against the substrate's, from where a common vacuum level puts them."}, "search": ["the learned potential PET-MAD, with D3's dispersion, relaxed 32 placings, and has a work of separation of 3.83 J/m² for this one", "InGa₃N₄ ends, before relaxing and in one cell of its face, in InGa₃N₄, InGa₃N₄ at 1.6 Å", "GaN ends, before relaxing and in one cell of its face, in Ga₂N₂, Ga₂N₂ at 1.6 Å", "InGa₃N₄'s indices are on its ordered cell's axes, and its (010) is the (11-20) face of its parent wurtzite"], "other_endings": [], "bonding": "shortest distance across 1.93 Å (Ga–N, the film's atom first); contacts within 1.17 times their covalent radii and 0.7 Å of both atoms' shortest: Ga–N 6.6 per nm² at 1.93–1.98 Å, N–Ga 5.0 per nm² at 1.97 Å, N–In 1.7 per nm² at 2.12 Å", "structure": {"cell_A": [[5.677, 0.0, 0.0], [0.051, 10.665, 0.0], [0.0, 0.0, 53.76]], "symbols": "In Ga Ga Ga N N N N In Ga Ga Ga N N N N In Ga Ga Ga N N N N In Ga Ga Ga N N N N In Ga Ga Ga N N N N In Ga Ga Ga N N N N In Ga Ga Ga N N N N In Ga Ga Ga N N N N In Ga Ga Ga N N N N In Ga Ga Ga N N N N In Ga Ga Ga N N N N In Ga Ga Ga N N N N In Ga Ga Ga N N N N In Ga Ga Ga N N N N Ga Ga N N Ga Ga N N Ga Ga N N Ga Ga N N Ga Ga N N Ga Ga N N Ga Ga N N Ga Ga N N Ga Ga N N Ga Ga N N Ga Ga N N Ga Ga N N Ga Ga N N Ga Ga N N Ga Ga N N Ga Ga N N Ga Ga N N Ga Ga N N Ga Ga N N Ga Ga N N Ga Ga N N Ga Ga N N Ga Ga N N Ga Ga N N", "substrate_atoms": 112, "positions_from_the_learned_potential_A": [[2.76, 5.26, 6.98], [1.18, 2.55, 7.28], [2.64, 10.59, 7.25], [1.16, 7.87, 7.33], [2.9, 3.23, 7.04], [0.99, 0.77, 6.82], [2.8, 8.75, 7.16], [0.87, 6.09, 6.98], [5.63, 0.02, 8.5], [3.83, 8.04, 8.63], [5.7, 5.36, 8.56], [3.82, 2.66, 8.61], [5.69, 8.57, 8.69], [3.92, 6.1, 8.53], [0.02, 3.35, 8.63], [3.65, 0.7, 8.64], [2.88, 5.35, 10.22], [0.97, 2.7, 10.29], [2.79, 0.01, 10.28], [0.98, 7.96, 10.3], [2.87, 3.22, 10.27], [1.02, 0.77, 10.21], [2.85, 8.67, 10.29], [0.86, 6.0, 10.25], [0.0, 0.0, 11.89], [3.82, 8.04, 11.89], [5.67, 5.35, 11.89], [3.78, 2.62, 11.89], [0.04, 8.54, 11.89], [3.91, 6.12, 11.89], [5.66, 3.35, 11.89], [3.67, 0.67, 11.89], [2.87, 5.33, 13.52], [0.95, 2.71, 13.52], [2.81, 0.02, 13.52], [0.97, 7.96, 13.52], [2.86, 3.21, 13.52], [1.05, 0.78, 13.52], [2.85, 8.68, 13.52], [0.86, 6.0, 13.52], [0.0, 0.0, 15.15], [3.82, 8.04, 15.15], [5.67, 5.35, 15.15], [3.78, 2.62, 15.15], [0.04, 8.54, 15.15], [3.91, 6.12, 15.15], [5.66, 3.35, 15.15], [3.67, 0.67, 15.15], [2.87, 5.33, 16.78], [0.95, 2.71, 16.78], [2.81, 0.02, 16.78], [0.97, 7.96, 16.78], [2.86, 3.21, 16.78], [1.05, 0.78, 16.78], [2.85, 8.68, 16.78], [0.86, 6.0, 16.78], [0.0, 0.0, 18.41], [3.82, 8.04, 18.41], [5.67, 5.35, 18.41], [3.78, 2.62, 18.41], [0.04, 8.54, 18.41], [3.91, 6.12, 18.41], [5.66, 3.35, 18.41], [3.67, 0.67, 18.41], [2.87, 5.33, 20.04], [0.95, 2.71, 20.04], [2.81, 0.02, 20.04], [0.97, 7.96, 20.04], [2.86, 3.21, 20.04], [1.05, 0.78, 20.04], [2.85, 8.68, 20.04], [0.86, 6.0, 20.04], [0.0, 0.0, 21.68], [3.82, 8.04, 21.68], [5.67, 5.35, 21.68], [3.78, 2.62, 21.68], [0.04, 8.54, 21.68], [3.91, 6.12, 21.68], [5.66, 3.35, 21.68], [3.67, 0.67, 21.68], [2.87, 5.33, 23.31], [0.95, 2.71, 23.31], [2.81, 0.02, 23.31], [0.97, 7.96, 23.31], [2.86, 3.21, 23.31], [1.05, 0.78, 23.31], [2.85, 8.68, 23.31], [0.86, 6.0, 23.31], [0.0, 0.01, 24.95], [3.82, 8.04, 24.93], [5.67, 5.35, 24.94], [3.79, 2.63, 24.93], [5.72, 8.55, 24.92], [3.91, 6.11, 24.96], [5.66, 3.35, 24.92], [3.67, 0.67, 24.93], [2.86, 5.35, 26.61], [0.96, 2.72, 26.54], [2.81, 0.03, 26.56], [0.97, 7.96, 26.54], [2.85, 3.23, 26.53], [1.05, 0.79, 26.59], [2.85, 8.68, 26.55], [0.85, 6.01, 26.56], [5.67, 0.02, 28.23], [3.82, 8.03, 28.17], [5.69, 5.36, 28.2], [3.79, 2.68, 28.15], [5.71, 8.55, 28.15], [3.88, 6.07, 28.32], [5.67, 3.36, 28.15], [3.67, 0.72, 28.17], [5.53, 10.59, 46.72], [4.05, 7.93, 46.73], [5.69, 8.77, 46.94], [3.86, 6.11, 46.94], [2.83, 0.06, 45.47], [1.03, 8.05, 45.46], [2.87, 8.73, 45.43], [1.01, 6.06, 45.43], [0.0, 0.05, 43.82], [3.85, 8.05, 43.82], [0.04, 8.72, 43.85], [3.84, 6.05, 43.85], [2.85, 0.06, 42.28], [1.0, 8.06, 42.28], [2.87, 8.73, 42.28], [1.01, 6.06, 42.28], [0.01, 0.06, 40.72], [3.84, 8.06, 40.71], [5.71, 8.73, 40.71], [3.85, 6.06, 40.72], [2.85, 0.06, 39.15], [1.0, 8.06, 39.15], [2.87, 8.73, 39.15], [1.01, 6.06, 39.15], [0.01, 0.06, 37.58], [3.84, 8.06, 37.58], [5.71, 8.73, 37.58], [3.85, 6.06, 37.58], [2.85, 0.06, 36.01], [1.0, 8.06, 36.01], [2.87, 8.73, 36.01], [1.01, 6.06, 36.01], [0.0, 0.05, 34.47], [3.84, 8.05, 34.45], [5.71, 8.72, 34.45], [3.85, 6.06, 34.46], [2.85, 0.05, 32.9], [1.01, 8.05, 32.88], [2.87, 8.72, 32.88], [1.01, 6.06, 32.89], [0.02, 0.05, 31.38], [3.84, 8.05, 31.31], [5.71, 8.71, 31.3], [3.85, 6.06, 31.36], [2.83, 0.04, 29.79], [1.01, 7.99, 29.75], [2.86, 8.72, 29.74], [1.02, 6.01, 29.76], [5.5, 5.26, 46.72], [4.03, 2.59, 46.73], [5.67, 3.44, 46.94], [3.84, 0.77, 46.94], [2.85, 5.39, 45.47], [1.0, 2.72, 45.46], [2.84, 3.4, 45.43], [0.99, 0.73, 45.43], [0.03, 5.38, 43.82], [3.82, 2.72, 43.82], [0.02, 3.39, 43.85], [3.81, 0.72, 43.85], [2.87, 5.39, 42.28], [0.98, 2.72, 42.28], [2.85, 3.39, 42.28], [0.98, 0.73, 42.28], [0.03, 5.39, 40.72], [3.82, 2.72, 40.71], [5.68, 3.39, 40.71], [3.82, 0.73, 40.72], [2.87, 5.39, 39.15], [0.98, 2.72, 39.15], [2.85, 3.39, 39.15], [0.98, 0.73, 39.15], [0.03, 5.39, 37.58], [3.82, 2.72, 37.58], [5.68, 3.39, 37.58], [3.82, 0.73, 37.58], [2.87, 5.39, 36.01], [0.98, 2.72, 36.01], [2.85, 3.39, 36.01], [0.98, 0.73, 36.01], [0.03, 5.39, 34.45], [3.82, 2.72, 34.45], [5.68, 3.4, 34.45], [3.83, 0.73, 34.46], [2.87, 5.38, 32.9], [0.98, 2.72, 32.89], [2.84, 3.39, 32.88], [0.99, 0.72, 32.93], [0.03, 5.38, 31.34], [3.82, 2.71, 31.31], [5.68, 3.4, 31.32], [3.84, 0.72, 31.34], [2.88, 5.37, 29.81], [0.99, 2.74, 29.76], [2.85, 3.39, 29.74], [1.04, 0.78, 29.91]], "relaxed_positions_A": [[2.76, 5.26, 6.98], [1.18, 2.55, 7.28], [2.64, 10.59, 7.25], [1.16, 7.87, 7.33], [2.9, 3.23, 7.04], [0.99, 0.77, 6.82], [2.8, 8.75, 7.16], [0.87, 6.09, 6.98], [5.63, 0.02, 8.5], [3.83, 8.04, 8.63], [5.7, 5.36, 8.56], [3.82, 2.66, 8.61], [5.69, 8.57, 8.69], [3.92, 6.1, 8.53], [0.02, 3.35, 8.63], [3.65, 0.7, 8.64], [2.88, 5.35, 10.22], [0.97, 2.7, 10.29], [2.79, 0.01, 10.28], [0.98, 7.96, 10.3], [2.87, 3.22, 10.27], [1.02, 0.77, 10.21], [2.85, 8.67, 10.29], [0.86, 6.0, 10.25], [0.0, 0.0, 11.89], [3.82, 8.04, 11.89], [5.67, 5.35, 11.89], [3.78, 2.62, 11.89], [0.04, 8.54, 11.89], [3.91, 6.12, 11.89], [5.66, 3.35, 11.89], [3.67, 0.67, 11.89], [2.87, 5.33, 13.52], [0.95, 2.71, 13.52], [2.81, 0.02, 13.52], [0.97, 7.96, 13.52], [2.86, 3.21, 13.52], [1.05, 0.78, 13.52], [2.85, 8.68, 13.52], [0.86, 6.0, 13.52], [0.0, 0.0, 15.15], [3.82, 8.04, 15.15], [5.67, 5.35, 15.15], [3.78, 2.62, 15.15], [0.04, 8.54, 15.15], [3.91, 6.12, 15.15], [5.66, 3.35, 15.15], [3.67, 0.67, 15.15], [2.87, 5.33, 16.78], [0.95, 2.71, 16.78], [2.81, 0.02, 16.78], [0.97, 7.96, 16.78], [2.86, 3.21, 16.78], [1.05, 0.78, 16.78], [2.85, 8.68, 16.78], [0.86, 6.0, 16.78], [0.0, 0.0, 18.41], [3.82, 8.04, 18.41], [5.67, 5.35, 18.41], [3.78, 2.62, 18.41], [0.04, 8.54, 18.41], [3.91, 6.12, 18.41], [5.66, 3.35, 18.41], [3.67, 0.67, 18.41], [2.87, 5.33, 20.04], [0.95, 2.71, 20.04], [2.81, 0.02, 20.04], [0.97, 7.96, 20.04], [2.86, 3.21, 20.04], [1.05, 0.78, 20.04], [2.85, 8.68, 20.04], [0.86, 6.0, 20.04], [0.0, 0.0, 21.68], [3.82, 8.04, 21.68], [5.67, 5.35, 21.68], [3.78, 2.62, 21.68], [0.04, 8.54, 21.68], [3.91, 6.12, 21.68], [5.66, 3.35, 21.68], [3.67, 0.67, 21.68], [2.87, 5.33, 23.31], [0.95, 2.71, 23.31], [2.81, 0.02, 23.31], [0.97, 7.96, 23.31], [2.86, 3.21, 23.31], [1.05, 0.78, 23.31], [2.85, 8.68, 23.31], [0.86, 6.0, 23.31], [0.0, 0.01, 24.95], [3.82, 8.04, 24.93], [5.67, 5.35, 24.94], [3.79, 2.63, 24.93], [5.72, 8.55, 24.92], [3.91, 6.11, 24.96], [5.66, 3.35, 24.92], [3.67, 0.67, 24.93], [2.86, 5.35, 26.61], [0.96, 2.72, 26.54], [2.81, 0.03, 26.56], [0.97, 7.96, 26.54], [2.85, 3.23, 26.53], [1.05, 0.79, 26.59], [2.85, 8.68, 26.55], [0.85, 6.01, 26.56], [5.67, 0.02, 28.23], [3.82, 8.03, 28.17], [5.69, 5.36, 28.2], [3.79, 2.68, 28.15], [5.71, 8.55, 28.15], [3.88, 6.07, 28.32], [5.67, 3.36, 28.15], [3.67, 0.72, 28.17], [5.53, 10.59, 46.72], [4.05, 7.93, 46.73], [5.69, 8.77, 46.94], [3.86, 6.11, 46.94], [2.83, 0.06, 45.47], [1.03, 8.05, 45.46], [2.87, 8.73, 45.43], [1.01, 6.06, 45.43], [0.0, 0.05, 43.82], [3.85, 8.05, 43.82], [0.04, 8.72, 43.85], [3.84, 6.05, 43.85], [2.85, 0.06, 42.28], [1.0, 8.06, 42.28], [2.87, 8.73, 42.28], [1.01, 6.06, 42.28], [0.01, 0.06, 40.72], [3.84, 8.06, 40.71], [5.71, 8.73, 40.71], [3.85, 6.06, 40.72], [2.85, 0.06, 39.15], [1.0, 8.06, 39.15], [2.87, 8.73, 39.15], [1.01, 6.06, 39.15], [0.01, 0.06, 37.58], [3.84, 8.06, 37.58], [5.71, 8.73, 37.58], [3.85, 6.06, 37.58], [2.85, 0.06, 36.01], [1.0, 8.06, 36.01], [2.87, 8.73, 36.01], [1.01, 6.06, 36.01], [0.0, 0.05, 34.47], [3.84, 8.05, 34.45], [5.71, 8.72, 34.45], [3.85, 6.06, 34.46], [2.85, 0.05, 32.9], [1.01, 8.05, 32.88], [2.87, 8.72, 32.88], [1.01, 6.06, 32.89], [0.02, 0.05, 31.38], [3.84, 8.05, 31.31], [5.71, 8.71, 31.3], [3.85, 6.06, 31.36], [2.83, 0.04, 29.79], [1.01, 7.99, 29.75], [2.86, 8.72, 29.74], [1.02, 6.01, 29.76], [5.5, 5.26, 46.72], [4.03, 2.59, 46.73], [5.67, 3.44, 46.94], [3.84, 0.77, 46.94], [2.85, 5.39, 45.47], [1.0, 2.72, 45.46], [2.84, 3.4, 45.43], [0.99, 0.73, 45.43], [0.03, 5.38, 43.82], [3.82, 2.72, 43.82], [0.02, 3.39, 43.85], [3.81, 0.72, 43.85], [2.87, 5.39, 42.28], [0.98, 2.72, 42.28], [2.85, 3.39, 42.28], [0.98, 0.73, 42.28], [0.03, 5.39, 40.72], [3.82, 2.72, 40.71], [5.68, 3.39, 40.71], [3.82, 0.73, 40.72], [2.87, 5.39, 39.15], [0.98, 2.72, 39.15], [2.85, 3.39, 39.15], [0.98, 0.73, 39.15], [0.03, 5.39, 37.58], [3.82, 2.72, 37.58], [5.68, 3.39, 37.58], [3.82, 0.73, 37.58], [2.87, 5.39, 36.01], [0.98, 2.72, 36.01], [2.85, 3.39, 36.01], [0.98, 0.73, 36.01], [0.03, 5.39, 34.45], [3.82, 2.72, 34.45], [5.68, 3.4, 34.45], [3.83, 0.73, 34.46], [2.87, 5.38, 32.9], [0.98, 2.72, 32.89], [2.84, 3.39, 32.88], [0.99, 0.72, 32.93], [0.03, 5.38, 31.34], [3.82, 2.71, 31.31], [5.68, 3.4, 31.32], [3.84, 0.72, 31.34], [2.88, 5.37, 29.81], [0.99, 2.74, 29.76], [2.85, 3.39, 29.74], [1.04, 0.78, 29.91]], "largest_force_eV_per_A": 0.066}, "run_times": ["structure search with the learned potential PET-MAD and D3 (208 atoms): 646 s on 16 vCPUs (AMD EPYC).", "r²SCAN+rVV10 potentials and edges of a bulk crystal in our DFT code, 2 runs (4 to 8 atoms): 6 to 13 s each on 16 vCPUs (AMD EPYC, Intel Xeon).", "HSE06 band edges of a bulk crystal in our DFT code, 2 runs (4 to 8 atoms): 9 s each on 16 vCPUs (Intel Xeon).", "r²SCAN+rVV10 relaxation of a slab in our DFT code, 3 runs (96 to 208 atoms): 81 to 211 s each on 16 vCPUs (AMD EPYC).", "r²SCAN+rVV10 single point of a slab in our DFT code, 3 runs (96 to 208 atoms): 34 to 173 s each on 16 vCPUs (AMD EPYC)."]}